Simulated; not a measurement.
{"formula": "La3NbO4S3", "space_group": "Pna2_1", "property": "band gap", "method": {"name": "HSE06, without phonons or spin–orbit coupling, but for the values that name the coupling", "program": "dft", "known_error": "In our tests on 25 oxides of early transition metals to which it gave 2 to 4 eV, HSE06 missed the measured gap, mostly an edge of absorption, by 0.4 eV on average, and was usually too wide."}, "values": {"band_gap_eV": 3.56, "gap_type": "direct", "valence_top_at": "Γ", "conduction_bottom_at": "Γ", "least_direct_gap_eV": 3.56, "band_gap_with_spin_orbit_eV": 3.54}, "structure": {"cell": {"a": 6.894, "b": 14.616, "c": 7.939}, "sites": [["La", "4a", 0.2201, 0.156, 0], ["La", "4a", 0.2247, 0.9173, 0.2443], ["La", "4a", 0.2319, 0.1664, 0.486], ["Nb", "4a", 0.1724, 0.9258, 0.7578], ["O", "4a", 0.1155, 0.8652, 0.9656], ["O", "4a", 0.126, 0.8883, 0.5311], ["O", "4a", 0.129, 0.0736, 0.2543], ["O", "4a", 0.1414, 0.0565, 0.7387], ["S", "4a", 0.0005, 0.731, 0.2522], ["S", "4a", 0.0351, 0.4903, 0.4595], ["S", "4a", 0.0561, 0.2997, 0.2334]], "relaxed_in": "r²SCAN", "starting_structure": "a guess, made by putting other elements into another crystal's structure, and relaxing or resizing it with learned potentials"}, "ground_state": {"method": "r²SCAN", "program": "dft", "energy_above_hull_meV_per_atom": 0, "band_gap_eV": 2.82, "magnetic_order": "none"}, "notes_on_the_results": {"notes": ["The gap with spin–orbit coupling is HSE06's, less the 0.02 eV that the coupling takes from the gap in r²SCAN on this structure."]}, "run_times": {"this_property": ["HSE06 single point with band energies (44 atoms, 8 k-points, bands at 5 k-points): 55 s on 32 vCPUs (AMD EPYC).", "r²SCAN+SOC single point with band energies (44 atoms, 18 k-points, with a search for the band edges over many further k-points): 9.0 min on 16 vCPUs (AMD EPYC).", "Together these used 2.9 vCPU-hours.", "Of these, the runs added for a study of the band edges with spin–orbit coupling (methods run: r²SCAN+SOC) used 2.4 vCPU-hours.", "A calculation may also rest on runs that weren't added for it."]}}